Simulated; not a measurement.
{"reaction": "SnCl4 + SiH2Cl2 → SnHCl3 + SiHCl3", "what": "Exchange of ligands in the gas: Cl on Sn changes places with H on the Si of SiH2Cl2.", "about": "One reaction of two uncharged molecules in the gas. The first is a precursor for atomic layer or chemical vapour deposition, a fragment of one or the product of its earlier exchanges, and the other a co-reactant, etchant, by-product or radical that it may meet. Such reactions run where doses overlap, and are only analogues of those on a surface. The reaction was listed by rule, so the same pair may react faster in another way, and its molecules may never have been made. Each is taken as a monomer, though some, such as BH3 and many of Al's, dimerise. Formulas show which atoms are joined, and no multiple bonds.", "method": {"program": "PySCF 2.15.1, in Gaussian basis sets with density fitting. Elements beyond Kr have scalar-relativistic core potentials, and lighter ones no relativity.", "search": "The learned potential OrbMol-v2 searched each molecule's shapes, conformers and spins. It sought the path from random guesses with the bonds half made, and by drawing the free molecules together, and followed each saddle down on both sides. Isomers of one complex are taken to interconvert freely.", "structures": "The lowest few forms of each molecule and the lowest path's saddles were relaxed in ωB97X-D3(BJ), in def2-TZVP with def2-SVP on C and H. So were that path's intermediates, and the reactants' complex and the deepest one where the potential binds them by over 34 kJ/mol, in one whole spin. That functional also gave the harmonic vibrations (by finite differences), the dipoles, the Mayer bond orders and the Hirshfeld charges, whose free atoms are spherical, spin-restricted Hartree–Fock ones.", "energies": "Single points on those structures in def2-TZVPD, with no counterpoise correction. ωB97M-V is the main method, and each molecule has the spin that is lowest in it. Open shells are unrestricted, and so is a singlet saddle, pair's complex or molecule with a partly filled d shell, where ωB97X-D3(BJ) finds that lower. Those states were tested for stability only in that functional, from which the others start. The d⁰ molecules of Cr, Ru and Os were tested too, unless a doubt says otherwise, but are taken as open shells only where all four functionals prefer that by 8 kJ/mol or more, since exact exchange favours it. Other singlet molecules are restricted and untested. r²SCAN has no exact exchange, and usually puts barriers too low. Spin–orbit coupling is left out, but for the levels of free O, OH and halogen atoms, which are from separate first-order PBE0 runs in our DFT code.", "CCSD(T)": "On restricted Hartree–Fock orbitals with a frozen core, in def2-TZVPP, plus MP2's change on going to def2-QZVPP. It isn't extrapolated to a complete basis. Transition metals' outer s and p shells, and the d shells of Ga to Br and In to I, are correlated in these valence bases with no counterpoise correction, which overbinds their saddles and complexes (by up to 26 kJ/mol, or 39%, in a few tests in MP2).", "thermal_terms": "Ideal gases at 1 bar, of rigid rotors with unscaled harmonic vibrations, each in one conformer. The entropy of modes under about 100 cm⁻¹ is damped by Grimme's formula. All the methods share these terms.", "rates": "Transition-state theory from the free reactants over each saddle, with Eckart's tunnelling. That is in series with their meeting, as hard spheres 5 Å across, and with the products' parting, by detailed balance with such a meeting (or for a single product, with its falling apart at kT/h). They're forward rates, in the limit of high pressure, with any complex in a steady state. An error of 10 kJ/mol changes one eightfold at 300 °C. The shared entropies' error can be tenfold too, and isn't in the spread."}, "known_errors": ["Against measurements on small molecules, ωB97M-V missed three of our five marks. Its reaction enthalpies are off by 7 kJ/mol on average (8%) in 27 cases with no transition metal, which passed, and by 20 (24%) in 14 with one, which missed. Its 16 rates of abstraction are off threefold on average, which passed. Its 12 other rates are off twentyfold, and their changes between like cases by 106%, which missed. The worst are its only two of transition metals: Ti(NMe2)4 with NH3 is ten million times too slow, for no known reason, and Fe(CO)4 with H2, which changes spin, 20,000 times too fast. Its 20 activation energies are off by 7 kJ/mol (42%), which missed. In that order CCSD(T), which lacks that Ti case, is off by 6%, 16%, elevenfold, eightfold and 21%. Four more cases have no calculated rate. Nearly all the rates are of silanes and germanes, and none is of Mo, W, Ru, Rh or Ir, nor of an exchange between centres, a silylation, an addition to an oxo or a transfer of O.", "In 47 random cases with a rate, most of them small, a separate search from other random starts gave one over ten times higher in 1 (2%), by 300,000 times, and over ten times lower in 2.", "DFT refines only the potential's lowest saddle for a stage, unless that fails. "], "molecules": {"SnCl4": {"spin": "singlet", "reacting_bonds": ["Sn–Cl 2.28 Å, order 1.04"], "charges_e": ["Sn +0.56"], "dipole_D": 0.02, "symmetry_number": 12}, "SiH2Cl2": {"spin": "singlet", "reacting_bonds": ["Si–H 1.47 Å, order 0.94"], "charges_e": ["Si +0.35"], "dipole_D": 1.23, "symmetry_number": 2}, "SnHCl3": {"spin": "singlet", "reacting_bonds": ["Sn–H 1.69 Å, order 0.91"], "charges_e": ["Sn +0.55"], "dipole_D": 2.09, "symmetry_number": 3}, "SiHCl3": {"spin": "singlet", "reacting_bonds": ["Si–Cl 2.03 Å, order 1.22"], "charges_e": ["Si +0.35"], "dipole_D": 0.83, "symmetry_number": 3}}, "reaction_enthalpy_at_298_K_kJ_mol": {"ωB97M-V": -27.3, "PW6B95-D3(BJ)": -24.1, "PBE0-D3(BJ)": -25.6, "r²SCAN-D4": -25.5, "CCSD(T)": -21.0, "range": "6.3 kJ/mol, 26% of their mean size", "signs": "agree"}, "of_which_zero_point_kJ_mol": -1.6, "reaction_entropy_at_298_K_J_mol_K": 7.5, "ωB97M-V_reaction_free_energy_at_1_bar_kJ_mol": {"100 °C": -30.3, "200 °C": -31.5, "300 °C": -32.7, "400 °C": -34.1}, "paths": [{"whole_spin": "singlet", "tries": 192, "path": "The lowest found. A lower one may exist.", "stages": [{"saddle_between": "the reactants' complex and the products' complex, by descents in DFT", "imaginary_mode_cm-1": "120i", "enthalpy_over_the_free_reactants_at_298_K_kJ_mol": {"ωB97M-V": 131.4, "PW6B95-D3(BJ)": 119.8, "PBE0-D3(BJ)": 113.9, "r²SCAN-D4": 113.9, "CCSD(T)": 134.5, "range": "20.6 kJ/mol, 17% of their mean size", "signs": "agree"}, "of_which_zero_point_kJ_mol": 3.5, "entropy_at_298_K_J_mol_K": -166.1, "parting": ["Sn–Cl 2.49 Å, order 0.57", "Si–H 1.64 Å, order 0.50"], "forming": ["Sn–H 1.87 Å, order 0.44", "Si–Cl 2.30 Å, order 0.69"], "other_bonds_between_the_two": ["Sn–Si 3.16 Å, order 0.15"], "charge_on_the_first_reactants_atoms_e": 0.05, "structure_Å": "Sn 0.00 0.00 0.00; Cl 0.68 2.12 0.52; Cl 1.50 -1.49 -0.87; Cl -0.41 -0.90 2.07; Cl -2.39 -0.30 -0.62; Cl -0.71 -0.59 -3.93; Si -1.68 0.62 -2.60; H -0.28 0.61 -1.74; H -3.07 0.49 -3.06; Cl -1.43 2.65 -2.68"}]}], "rates": {"°C": [100, 200, 300, 400], "log10_rate_constant_cm3_per_molecule_and_s": {"ωB97M-V": [-33.6, -29.7, -27.1, -25.3], "PW6B95-D3(BJ)": [-32.0, -28.4, -26.0, -24.4], "PBE0-D3(BJ)": [-31.2, -27.7, -25.5, -23.9], "r²SCAN-D4": [-31.2, -27.7, -25.5, -23.9], "CCSD(T)": [-34.1, -30.0, -27.4, -25.5], "range": [2.9, 2.3, 1.9, 1.6]}, "ωB97M-V_log10_chance_per_collision": [-24.0, -20.1, -17.6, -15.8], "ωB97M-V_limited_at_300_°C_by": "a saddle", "ωB97M-V_tunnelling_factor_at_the_highest_saddle": [1.0, 1.0, 1.0, 1.0]}, "run_times": ["search over shapes, conformers and spins, with the learned potential OrbMol-v2, 4 runs (5 atoms): 13 to 18 s each on 4 vCPUs (AMD EPYC, Intel Xeon).", "ωB97X-D3(BJ) relaxations and vibrations, and single points in four functionals, in PySCF, 3 runs (5 atoms): 83 to 148 s each on 8 vCPUs (Intel Xeon).", "ωB97X-D3(BJ) relaxations and vibrations, and single points in four functionals, in PySCF (5 atoms): 66 s on 4 vCPUs (AMD EPYC).", "search for a reaction's path, with the learned potential OrbMol-v2, 2 runs (10 atoms): 107 to 441 s each on 16 vCPUs (AMD EPYC, Intel Xeon).", "ωB97X-D3(BJ) saddle search and vibrations, and single points in four functionals, in PySCF (10 atoms): 2,328 s on 16 vCPUs (AMD EPYC).", "CCSD(T) in a triple-zeta basis, and MP2 in that and a quadruple-zeta one, in PySCF (10 atoms): 1,559 s on 32 vCPUs (AMD EPYC).", "CCSD(T) in a triple-zeta basis, and MP2 in that and a quadruple-zeta one, in PySCF, 2 runs (5 atoms): 93 to 290 s each on 8 vCPUs (AMD EPYC).", "CCSD(T) in a triple-zeta basis, and MP2 in that and a quadruple-zeta one, in PySCF, 2 runs (5 atoms): 63 to 143 s each on 4 vCPUs (AMD EPYC)."]}